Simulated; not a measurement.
{"series": "Adsorption of single atoms on bare rutile SnO₂(110)", "what_changes": "the element", "about": "These values are gathered from the members' own records, and the series may have further members that aren't given here. A pair of members is compared in the methods that have both. The methods disagree on it if two put it in opposite orders, each by more than any stated margin, and it's otherwise too close to tell if one is within that margin. Signs are counted likewise. A percentage is null where the mean size is within the margin. Agreement between methods doesn't show that they're right.", "quantities": [{"quantity": "adsorption energy, in eV", "methods_and_checks": ["Plane-wave PAW DFT, with one adsorbate in a periodic slab's cell. A learned potential proposed the poses, r²SCAN+rVV10 relaxed the best, and the other functionals took its lowest structure, which they relaxed again on metals and left as it was elsewhere, so another form may be lower in them. Each value is for the lowest structure found in which the adsorbate stays whole, counted from the clean slab and the free adsorbate, and is negative for binding. A member that reacted in every start, or in effect in its lowest structure, is missing. Reactions weren't searched for and no barrier was calculated, so a member with no remark on a lower product may be only metastable too. Members can also differ in their cell, as each one's coverage shows, and unlike surfaces in their slab's thickness and in how fully they're ended."], "members": [{"member": "H", "note": "0.8 per nm²; H bonded to the surface's O at 0.96 Å; on a denser k-mesh than usual; this state may have a partly filled band, so its energy may depend more than usual on the coverage; its class is unchecked against measurements; its own record has a doubt", "r²SCAN+rVV10": -3.64, "rev-vdW-DF2": -3.9, "RPBE-D3": -3.6}, {"member": "N", "note": "0.8 per nm²; N bonded to the surface's O at 1.31 Å; on a denser k-mesh than usual; this state may have a partly filled band, so its energy may depend more than usual on the coverage; the search also met a lower product of a reaction, at -2.12 eV in r²SCAN+rVV10; that product may have a partly filled band, so its energy may depend more than usual on the coverage; its class is unchecked against measurements; its own record has a doubt", "r²SCAN+rVV10": -1.73, "rev-vdW-DF2": -2.21, "RPBE-D3": -2.03}, {"member": "O", "note": "0.8 per nm²; O bonded to the surface's Sn at 2.10 Å; its class is unchecked against measurements", "r²SCAN+rVV10": -2.25, "rev-vdW-DF2": -2.6, "RPBE-D3": -2.22, "HSE06-D3": -2.0, "ωB97M-V": -2.12}, {"member": "F", "note": "0.8 per nm²; F bonded to the surface's Sn at 1.92 Å; its class is unchecked against measurements; its own record has a doubt", "r²SCAN+rVV10": -2.6, "rev-vdW-DF2": -2.73, "RPBE-D3": -2.46, "HSE06-D3": -1.99}, {"member": "Cl", "note": "0.8 per nm²; Cl bonded to the surface's Sn at 2.48 Å; its class is unchecked against measurements", "r²SCAN+rVV10": -1.72, "rev-vdW-DF2": -1.62, "RPBE-D3": -1.46, "HSE06-D3": -1.53, "ωB97M-V": -1.35}], "agreement": {"margin": 0.05, "all methods": {"on_each_member's_sign": {"agree": 5, "disagree": 0}, "on_each_pair's_order": {"agree": 8, "disagree": 0, "too_close_to_tell": 2}}, "rev-vdW-DF2 against r²SCAN+rVV10": {"on_each_member's_sign": {"agree": 5, "disagree": 0}, "on_each_pair's_order": {"agree": 9, "disagree": 0, "too_close_to_tell": 1}, "mean_difference": -0.224, "mean_absolute_difference_as_percent_of_the_mean_size": 11.1, "mean_absolute_difference_in_changes_between_members_as_percent_of_their_mean_size": 29.3}, "RPBE-D3 against r²SCAN+rVV10": {"on_each_member's_sign": {"agree": 5, "disagree": 0}, "on_each_pair's_order": {"agree": 9, "disagree": 0, "too_close_to_tell": 1}, "mean_difference": 0.034, "mean_absolute_difference_as_percent_of_the_mean_size": 6.4, "mean_absolute_difference_in_changes_between_members_as_percent_of_their_mean_size": 26.1}, "HSE06-D3 against r²SCAN+rVV10": {"on_each_member's_sign": {"agree": 3, "disagree": 0}, "on_each_pair's_order": {"agree": 2, "disagree": 0, "too_close_to_tell": 1}, "mean_difference": 0.35, "mean_absolute_difference_as_percent_of_the_mean_size": 16.0, "mean_absolute_difference_in_changes_between_members_as_percent_of_their_mean_size": 47.7}, "ωB97M-V against r²SCAN+rVV10": {"on_each_member's_sign": {"agree": 2, "disagree": 0}, "on_each_pair's_order": {"agree": 1, "disagree": 0}, "mean_difference": 0.25, "mean_absolute_difference_as_percent_of_the_mean_size": 12.6, "mean_absolute_difference_in_changes_between_members_as_percent_of_their_mean_size": 45.3}}}]}